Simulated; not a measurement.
{"material": "Pnma LaRhO₃(001) on P-4m2 AlInP₂(100) [zincblende (110)]", "family": "junctions of semiconductors and insulators", "design": {"substrate": "AlInP2", "film": "LaRhO3", "fit": 1}, "method": "One abrupt interface between two stoichiometric slabs in vacuum, at 0 K, with the film strained to the substrate. Indices are on the axes of each space group's standard setting. Each crystal was relaxed beforehand in r²SCAN+rVV10 in VASP. The learned potential PET-MAD ranked its faces and endings, and with D3 chose the arrangement, and but for magnetic metals and some other magnets set the film's thinning and inner displacements and each slab's far face, which DFT holds as they are. r²SCAN+rVV10 in our DFT code (PAW, 480 eV, dipole correction) relaxed up to 6 Å on each side of the interface, and the same atoms of each slab alone, for up to three pairs of endings. The values are those of the pair with the highest work of separation less the cost of its two cuts, which is the potential's less what the bare slabs gain in DFT. Band edges are those of the unstrained bulk crystals in HSE06, plus any spin–orbit shift from r²SCAN in VASP, lined up by the atoms' potentials in each slab's middle, and followed to the interface along any field there.", "check_against_measurements": {"summary": "The valence offsets were compared with published measurements on 103 pairs, whatever face was measured, and the conduction offsets on 40, many of them derived from measured gaps. They were 0.91 and 0.93 eV off (root mean square). Half of the valence offsets were within 0.38 eV, but 19 missed by over 1 eV, and the worst by 3.9 eV. Sorted afterwards, those with a face that is said to be made neutral by a partly filled plane, or with a warning of a field, did no better than predicting no change, and those with a gap of over 6 eV were about 1.2 eV off. The work and the dipole are unchecked. About a fifth of the library was added after this comparison: most of its magnets, ordered alloys and semimetals, every crystal of over 24 atoms, and those with Pr, Nd or a noble gas.", "properties": {"valence offset": {"bar": "missed, with a mean error in a change of 0.92 eV, against a bar of 0.35 and 1.76 for predicting no change", "least_change_taken_as_resolved": "0.95 eV"}, "conduction offset": {"bar": "missed, with a mean error in a change of 0.70 eV, against a bar of 0.35 and 1.42 for predicting no change", "least_change_taken_as_resolved": "0.95 eV"}}}, "warnings": ["Under this face, AlInP₂'s ordered cell has planes with unlike shares of In and Al, where a random alloy's are alike. So its bare levels and the values belong to this ordering and ending, and needn't be the alloy's.", "AlInP₂ is a small ordered cell, which stands for a crystal whose mixed atoms are usually disordered. Its gap and band edges may differ from a random one's by a few tenths of an eV.", "Nothing tests how far the two crystals would react in time, or whether this interface could be grown. Other faces, endings or oxygen contents can give very different values."], "substrate": {"formula": "AlInP2", "space_group": "P-4m2", "lattice_lengths_A": [4.0, 4.0, 5.688], "face": "(100)", "cells_in_the_ending": 1, "outer_planes_before_relaxing": "AlP, InP at 2.0 Å", "on_the_relaxed_bare_face": "each element's outermost atom lies at a depth of 0.0 Å for P, 0.7 Å for Al and 2.1 Å for In", "hse06_gap_eV": 2.19, "r2scan_rvv10_gap_without_spin_orbit_coupling_eV": 1.84, "spin_orbit_coupling_included": true, "bare_ionisation_energy_eV": 5.96, "bare_electron_affinity_eV": 3.77}, "film": {"formula": "LaRhO3", "space_group": "Pnma", "lattice_lengths_A": [5.721, 7.881, 5.514], "face": "(001)", "cells_in_the_ending": 1, "outer_planes_before_relaxing": "O₂, O at 0.5 Å, La₂Rh₂ at 1.1 Å, O at 1.6 Å", "on_the_relaxed_bare_face": "each element's outermost atom lies at a depth of 0.0 Å for O, 0.8 Å for La and 1.0 Å for Rh", "note": "The lattice lengths are the unstrained crystal's, and the bare levels the strained film's.", "hse06_gap_eV": 2.15, "r2scan_rvv10_gap_without_spin_orbit_coupling_eV": 0.87, "spin_orbit_coupling_included": true, "bare_ionisation_energy_eV": 5.53, "bare_electron_affinity_eV": 3.38}, "fit": "1 cell of LaRhO₃(001) on 2 of AlInP₂(100), with [100] along [001], in 45.5 Å² and 120 atoms; the film is strained by +1.5% and −0.6% in the plane and −0.4% along its normal", "values": {"valence_offset_eV": -0.84, "conduction_offset_eV": -0.88, "work_of_separation_J_per_m2": 2.65, "shortest_distance_across_A": 1.81, "interface_dipole_eV": -1.26, "alignment": "staggered (type II), with the lower conduction edge in LaRhO₃ and the higher valence edge in AlInP₂"}, "standard_errors": {}, "definitions": {"valence_offset_eV": "The film's valence edge less the substrate's.", "conduction_offset_eV": "The film's conduction edge less the substrate's.", "work_of_separation_J_per_m2": "The energy to part the interface into two relaxed slabs, with the film still strained.", "shortest_distance_across_A": "The shortest distance between an atom of the substrate and one of the film.", "interface_dipole_eV": "How far joining raises the film's levels against the substrate's, from where a common vacuum level puts them."}, "search": ["the learned potential PET-MAD, with D3's dispersion, relaxed 32 placings of 2 pairs of endings, and has a work of separation of 2.60 J/m² for this one", "AlInP₂ ends, before relaxing and in one cell of its face, in AlP, InP at 2.0 Å", "LaRhO₃ ends, before relaxing and in one cell of its face, in O₂, O at 0.5 Å, La₂Rh₂ at 1.1 Å, O at 1.6 Å", "AlInP₂'s indices are on its ordered cell's axes, and its (100) is the (110) face of its parent zincblende"], "other_endings": ["in the same DFT with AlInP₂ ending in InP, AlP at 2.0 Å, which ranks 0.79 J/m² behind: valence offset −0.14 eV, conduction offset −0.18 eV, dipole −0.38 eV and work of separation 1.86 J/m², with a bare ionisation energy of 5.78 eV for AlInP₂ and O–In nearest across (its joined cell's furthest atom, of In, moved 0.52 Å)"], "bonding": "shortest distance across 1.81 Å (O–Al, the film's atom first); contacts within 1.17 times their covalent radii and 0.7 Å of both atoms' shortest: O–Al 6.6 per nm² at 1.81–1.87 Å, Rh–P 4.4 per nm² at 2.38 Å", "structure": {"cell_A": [[0.0, 5.688, 0.0], [-7.999, 0.0, 0.0], [0.0, 0.0, 53.76]], "symbols": "In P Al P In P Al P In P Al P In P Al P In P Al P In P Al P In P Al P In P Al P In P Al P In P Al P O O O La Rh Rh La O O O O O O La Rh Rh La O O O O O O La Rh Rh La O O O O O O La Rh Rh La O O O O O O La Rh Rh La O O O O O O La Rh Rh La O O O O O O La Rh Rh La O O O O O O La Rh Rh La O O O", "substrate_atoms": 40, "positions_from_the_learned_potential_A": [[-4.01, 5.27, 7.27], [-2.0, 3.94, 6.69], [-2.0, 2.82, 8.78], [-4.0, 1.53, 8.83], [-4.0, 5.67, 10.87], [-2.0, 4.11, 10.82], [-2.0, 2.84, 12.84], [-4.0, 1.55, 12.84], [-4.0, 0.0, 14.84], [-2.0, 4.14, 14.84], [-2.0, 2.84, 16.84], [-4.0, 1.55, 16.84], [-4.0, 0.0, 18.84], [-2.0, 4.14, 18.84], [-2.0, 2.85, 20.83], [-3.98, 1.54, 20.86], [-4.03, 5.62, 22.86], [-2.0, 4.16, 22.82], [-2.0, 2.58, 24.58], [-4.16, 1.63, 24.71], [-0.01, 5.27, 7.27], [-6.0, 3.94, 6.69], [-6.0, 2.82, 8.78], [-0.0, 1.53, 8.83], [-8.0, 5.67, 10.87], [-6.0, 4.11, 10.82], [-6.0, 2.84, 12.84], [0.0, 1.55, 12.84], [0.0, 0.0, 14.84], [-6.0, 4.14, 14.84], [-6.0, 2.84, 16.84], [0.0, 1.55, 16.84], [0.0, 0.0, 18.84], [-6.0, 4.14, 18.84], [-6.0, 2.78, 20.79], [-0.02, 1.54, 20.85], [-7.97, 5.63, 22.85], [-6.01, 4.15, 22.66], [-6.01, 3.34, 24.86], [-7.85, 1.62, 24.72], [-7.82, 1.75, 47.06], [-4.13, 1.74, 47.07], [-1.99, 0.03, 46.53], [-5.97, 2.88, 46.26], [-3.96, 0.05, 46.06], [-0.0, 0.05, 46.05], [-1.98, 2.44, 46.29], [-5.99, 5.36, 45.86], [-0.37, 3.88, 45.11], [-3.6, 3.87, 45.12], [-0.36, 0.97, 44.35], [-3.68, 0.94, 44.33], [-6.0, 2.57, 43.97], [-2.0, 5.15, 43.52], [-3.99, 2.72, 43.44], [-7.99, 2.72, 43.44], [-6.0, 0.16, 43.37], [-1.99, 2.81, 42.9], [-7.59, 4.42, 42.35], [-4.41, 4.42, 42.35], [-7.59, 1.57, 41.75], [-4.39, 1.59, 41.74], [-2.01, 5.66, 41.19], [-6.0, 3.05, 40.76], [-4.01, 5.55, 40.68], [-0.01, 5.55, 40.68], [-2.01, 2.36, 40.59], [-6.01, 5.45, 40.16], [-0.41, 3.84, 39.61], [-3.63, 3.83, 39.62], [-0.42, 0.99, 39.0], [-3.63, 0.98, 38.99], [-6.01, 2.6, 38.45], [-2.01, 5.21, 38.02], [-4.01, 2.71, 37.93], [-0.01, 2.71, 37.93], [-6.0, 0.21, 37.85], [-2.01, 2.82, 37.42], [-7.6, 4.42, 36.86], [-4.39, 4.43, 36.87], [-7.59, 1.57, 36.26], [-4.39, 1.59, 36.25], [-2.01, 5.66, 35.7], [-6.0, 3.05, 35.27], [-4.01, 5.55, 35.19], [-0.01, 5.55, 35.19], [-2.01, 2.36, 35.1], [-6.01, 5.45, 34.67], [-0.41, 3.84, 34.12], [-3.63, 3.83, 34.13], [-0.42, 0.99, 33.51], [-3.63, 0.98, 33.5], [-6.01, 2.6, 32.96], [-2.01, 5.21, 32.53], [-4.01, 2.71, 32.44], [-0.01, 2.71, 32.44], [-6.0, 0.21, 32.36], [-2.01, 2.82, 31.93], [-7.6, 4.42, 31.37], [-4.39, 4.43, 31.38], [-7.62, 1.58, 30.76], [-4.38, 1.59, 30.75], [-2.0, 5.69, 30.24], [-6.0, 3.04, 29.83], [-3.97, 5.53, 29.7], [-0.03, 5.53, 29.7], [-2.01, 2.39, 29.59], [-6.0, 5.38, 29.21], [-0.46, 3.9, 28.55], [-3.54, 3.9, 28.54], [-0.47, 0.93, 28.0], [-3.53, 0.93, 28.0], [-6.0, 2.43, 27.52], [-1.99, 5.25, 26.93], [-4.06, 2.59, 26.88], [-7.95, 2.6, 26.89], [-6.0, 0.08, 26.95], [-2.0, 2.93, 26.34], [-7.38, 4.2, 25.77], [-4.64, 4.19, 25.77]], "relaxed_positions_A": [[-4.01, 5.27, 7.27], [-2.0, 3.94, 6.69], [-2.0, 2.82, 8.78], [-4.0, 1.53, 8.83], [-4.0, 5.67, 10.87], [-2.0, 4.11, 10.82], [-2.0, 2.84, 12.84], [-4.0, 1.55, 12.84], [-4.0, 0.0, 14.84], [-2.0, 4.14, 14.84], [-2.0, 2.84, 16.84], [-4.0, 1.55, 16.84], [-4.0, 0.0, 18.84], [-2.0, 4.14, 18.84], [-2.0, 2.86, 20.84], [-3.98, 1.54, 20.87], [-4.04, 5.63, 22.86], [-2.0, 4.16, 22.84], [-2.0, 2.58, 24.59], [-4.17, 1.64, 24.72], [-0.01, 5.27, 7.27], [-6.0, 3.94, 6.69], [-6.0, 2.82, 8.78], [-0.0, 1.53, 8.83], [-8.0, 5.67, 10.87], [-6.0, 4.11, 10.82], [-6.0, 2.84, 12.84], [0.0, 1.55, 12.84], [0.0, 0.0, 14.84], [-6.0, 4.14, 14.84], [-6.0, 2.84, 16.84], [0.0, 1.55, 16.84], [0.0, 0.0, 18.84], [-6.0, 4.14, 18.84], [-6.0, 2.78, 20.78], [-0.03, 1.54, 20.87], [-7.97, 5.63, 22.86], [-6.0, 4.16, 22.65], [-6.0, 3.36, 24.84], [-7.84, 1.64, 24.72], [-7.82, 1.73, 47.08], [-4.13, 1.72, 47.09], [-1.99, 0.0, 46.54], [-5.97, 2.86, 46.28], [-3.96, 0.03, 46.07], [-0.0, 0.03, 46.06], [-1.98, 2.42, 46.3], [-5.99, 5.34, 45.88], [-0.37, 3.86, 45.13], [-3.6, 3.85, 45.13], [-0.36, 0.95, 44.36], [-3.68, 0.92, 44.34], [-6.0, 2.55, 43.98], [-2.0, 5.13, 43.54], [-3.99, 2.7, 43.45], [-8.0, 2.7, 43.45], [-6.0, 0.14, 43.39], [-1.99, 2.79, 42.91], [-7.59, 4.4, 42.36], [-4.41, 4.4, 42.37], [-7.59, 1.55, 41.77], [-4.39, 1.57, 41.75], [-2.01, 5.64, 41.21], [-6.0, 3.03, 40.78], [-4.01, 5.53, 40.69], [-0.01, 5.53, 40.69], [-2.01, 2.34, 40.61], [-6.01, 5.43, 40.18], [-0.42, 3.82, 39.63], [-3.63, 3.81, 39.64], [-0.42, 0.97, 39.02], [-3.63, 0.96, 39.0], [-6.01, 2.58, 38.47], [-2.01, 5.19, 38.03], [-4.01, 2.69, 37.95], [-0.01, 2.69, 37.95], [-6.0, 0.19, 37.86], [-2.01, 2.8, 37.43], [-7.6, 4.4, 36.88], [-4.39, 4.41, 36.89], [-7.59, 1.55, 36.28], [-4.39, 1.57, 36.26], [-2.01, 5.64, 35.72], [-6.0, 3.03, 35.29], [-4.01, 5.53, 35.2], [-0.01, 5.53, 35.2], [-2.01, 2.34, 35.12], [-6.01, 5.43, 34.69], [-0.42, 3.82, 34.14], [-3.63, 3.81, 34.14], [-0.42, 0.97, 33.53], [-3.63, 0.96, 33.51], [-6.01, 2.58, 32.97], [-2.01, 5.19, 32.54], [-4.01, 2.69, 32.46], [-0.01, 2.69, 32.46], [-6.0, 0.19, 32.37], [-2.01, 2.8, 31.94], [-7.6, 4.4, 31.39], [-4.39, 4.41, 31.4], [-7.63, 1.56, 30.77], [-4.37, 1.56, 30.77], [-2.0, 5.66, 30.24], [-6.0, 3.02, 29.85], [-3.97, 5.52, 29.72], [-0.03, 5.52, 29.72], [-2.0, 2.38, 29.6], [-6.0, 5.38, 29.27], [-0.43, 3.88, 28.57], [-3.58, 3.88, 28.57], [-0.47, 0.92, 28.02], [-3.54, 0.92, 28.02], [-6.0, 2.43, 27.55], [-2.0, 5.26, 26.92], [-4.07, 2.6, 26.9], [-7.93, 2.6, 26.9], [-6.0, 0.05, 27.0], [-2.0, 2.94, 26.36], [-7.37, 4.21, 25.79], [-4.63, 4.2, 25.79]], "largest_force_eV_per_A": 0.072}, "run_times": ["structure search with the learned potential PET-MAD and D3 (120 atoms): 185 s on 16 vCPUs (Intel Xeon).", "r²SCAN+rVV10 potentials and edges of a bulk crystal in our DFT code, 2 runs (4 to 20 atoms): 5 to 6 s each on 16 vCPUs (AMD EPYC).", "HSE06 band edges of a bulk crystal in our DFT code (4 atoms): 7 s on 16 vCPUs (AMD EPYC).", "HSE06 band edges of a bulk crystal in our DFT code (20 atoms): 7 s on 60 vCPUs (AMD EPYC).", "r²SCAN+rVV10 relaxation of a slab in our DFT code, 5 runs (40 to 120 atoms): 35 to 486 s each on 16 vCPUs (AMD EPYC).", "r²SCAN+rVV10 single point of a slab in our DFT code, 5 runs (40 to 120 atoms): 16 to 183 s each on 16 vCPUs (AMD EPYC)."]}